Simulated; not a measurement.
{"series": "Adsorption of Ta(NMe2)5 on metals with adsorbed O", "what_changes": "the metal, with its usual cover of O", "about": "These values are gathered from the members' own records, and the series may have further members that aren't given here. A pair of members is compared in the methods that have both. The methods disagree on it if two put it in opposite orders, each by more than any stated margin, and it's otherwise too close to tell if one is within that margin. Signs are counted likewise. A percentage is null where the mean size is within the margin. Agreement between methods doesn't show that they're right.", "quantities": [{"quantity": "adsorption energy, in eV", "methods_and_checks": ["Plane-wave PAW DFT, with one adsorbate in a periodic slab's cell. A learned potential proposed the poses, r²SCAN+rVV10 relaxed the best, and the other functionals took its lowest structure, which they relaxed again on metals and left as it was elsewhere, so another form may be lower in them. Each value is for the lowest structure found in which the adsorbate stays whole, counted from the clean slab and the free adsorbate, and is negative for binding. A member that reacted in every start, or in effect in its lowest structure, is missing. Reactions weren't searched for and no barrier was calculated, so a member with no remark on a lower product may be only metastable too. Members can also differ in their cell, as each one's coverage shows, and unlike surfaces in their slab's thickness and in how fully they're ended."], "members": [{"member": "Mo(110), with half a layer of O in threefold hollows (2×1)", "note": "0.9 per nm²; H partly bonded to the surface's Mo at 2.33 Å; the search also met a lower product of a reaction, at -2.40 eV in r²SCAN+rVV10; its class is unchecked against measurements", "r²SCAN+rVV10": -1.45, "rev-vdW-DF2": -1.21, "vdW-DF2": -1.06}, {"member": "Ru(0001), with a quarter layer of O in hcp hollows (2×2)", "note": "1.0 per nm²; H bonded to the surface's Ru at 1.94 Å; its class is unchecked against measurements", "r²SCAN+rVV10": -2.07, "rev-vdW-DF2": -1.68, "vdW-DF2": -1.32}, {"member": "W(110), with half a layer of O in threefold hollows (2×1)", "note": "0.9 per nm²; H bonded to the surface's W at 2.21 Å; its class is unchecked against measurements", "r²SCAN+rVV10": -1.38, "rev-vdW-DF2": -1.12, "vdW-DF2": -0.98}, {"member": "Ir(111), with a quarter layer of O in fcc hollows (2×2)", "note": "1.0 per nm²; H bonded to the surface's Ir at 1.85 Å; the search also met a lower product of a reaction, at -2.95 eV in r²SCAN+rVV10; its class is unchecked against measurements", "r²SCAN+rVV10": -2.19, "rev-vdW-DF2": -1.77, "vdW-DF2": -1.34}], "agreement": {"margin": 0.05, "all methods": {"on_each_member's_sign": {"agree": 4, "disagree": 0}, "on_each_pair's_order": {"agree": 5, "disagree": 0, "too_close_to_tell": 1}}, "rev-vdW-DF2 against r²SCAN+rVV10": {"on_each_member's_sign": {"agree": 4, "disagree": 0}, "on_each_pair's_order": {"agree": 6, "disagree": 0}, "mean_difference": 0.327, "mean_absolute_difference_as_percent_of_the_mean_size": 18.5, "mean_absolute_difference_in_changes_between_members_as_percent_of_their_mean_size": 22.0}, "vdW-DF2 against r²SCAN+rVV10": {"on_each_member's_sign": {"agree": 4, "disagree": 0}, "on_each_pair's_order": {"agree": 5, "disagree": 0, "too_close_to_tell": 1}, "mean_difference": 0.597, "mean_absolute_difference_as_percent_of_the_mean_size": 33.7, "mean_absolute_difference_in_changes_between_members_as_percent_of_their_mean_size": 56.7}}}]}